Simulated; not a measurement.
{"material": "Pmmn TaNi₃(100) on C2/m ZnV₂O₆(001)", "family": "metals on semiconductors and insulators", "design": {"substrate": "ZnV2O6", "film": "TaNi3", "fit": 1}, "method": "One abrupt interface between two stoichiometric slabs in vacuum, at 0 K, with the film strained to the substrate. Indices are on the axes of each space group's standard setting. Each crystal was relaxed beforehand in r²SCAN+rVV10 in VASP. The learned potential PET-MAD ranked its faces and endings, and with D3 chose the arrangement, and but for magnetic metals and some other magnets set the film's thinning and inner displacements and each slab's far face, which DFT holds as they are. r²SCAN+rVV10 in our DFT code (PAW, 480 eV, dipole correction) relaxed up to 6 Å on each side of the interface, and the same atoms of each slab alone, for up to three pairs of endings. The values are those of the pair with the highest work of separation less the cost of its two cuts, which is the potential's less what the bare slabs gain in DFT. Band edges are those of the unstrained bulk crystals in HSE06, plus any spin–orbit shift from r²SCAN in VASP, lined up by the atoms' potentials in each slab's middle, and followed to the interface along any field there.", "check_against_measurements": {"summary": "The barriers were compared with published measurements on 249 pairs, whatever face was measured and with a pair's two barriers related by its measured gap, and were 0.45 eV off for electrons and 0.53 for holes (root mean square), with the largest misses on wide gaps. Their differences between two substrates under one metal beat predicting none, though for electrons only narrowly without the gaps of over 5 eV, but those between two metals on one substrate didn't: they were 0.44 eV off against 0.38, though 70% of those measured at 0.2 eV or more had the right sign. The works were compared with those of 62 pairs, mostly from liquid drops on ceramics or glass and then raised by 28% (the median by which the solid metals' calculated surface energies exceed their liquids' measured surface tensions), and were 0.76 J/m² too high on average, most of all on nitrides, SiC and diamond, and their differences were worse than predicting none (1.04 against 0.54 J/m²). The dipole is unchecked. Where two metals' barriers were calculated to differ by 0.65 eV or more, the measured difference was typically a third of that, so a ranking of metals is the calculation's, and may not hold in real contacts. The 25 electron barriers that were calculated at 0.6 eV or less, with 1.5 eV or more for holes, were 0.5 eV too low on average. About a fifth of the library was added after this comparison: most of its magnets, ordered alloys and semimetals, every crystal of over 24 atoms, and those with Pr, Nd or a noble gas. Eleven electron barriers with those metals, seven of them Cr's, were then 0.77 eV off, or 0.43 without Cr on BN, which was 2.2 eV too low. Three more were stopped unfinished.", "properties": {"electron barrier": {"bar": "missed, with an error in a change of substrate of 0.63 eV, against a bar of 0.40 and 1.31 for predicting no change", "least_change_taken_as_resolved": "0.65 eV"}, "hole barrier": {"bar": "missed, with an error in a change of substrate of 0.80 eV, against a bar of 0.40 and 1.71 for predicting no change", "least_change_taken_as_resolved": "0.8 eV"}}, "failed": {"a barrier's change between two metals on one substrate": "an error of 0.44 eV, against a bar of 0.40 and 0.38 for predicting no change", "work of separation": "an error in a change of 1.04 J/m², against a bar of 0.45 and 0.54 for predicting no change"}}, "known_limit": "Against measurements of liquid metals on crystals with a gap, this method's works of separation did worse than predicting no change. They are those of ideal, clean faces, and can be many times the measured ones, above all on diamond, SiC and nitrides. Our DFT code often warns that a k-mesh, which is shifted off Γ, lacks the crystal's symmetry. For 107 bulk crystals with that warning, the HSE06 gaps were within 0.1 eV of VASP's. Its effect on the slabs is untested.", "warnings": ["Nothing tests how far the two crystals would react in time, or whether this interface could be grown. Other faces, endings or oxygen contents can give very different values."], "substrate": {"formula": "ZnV2O6", "space_group": "C2/m", "lattice_lengths_A": [9.21, 3.495, 6.505], "face": "(001)", "cells_in_the_ending": 1, "outer_planes_before_relaxing": "O, V at 0.5 Å, O at 0.9 Å, O at 2.0 Å", "on_the_relaxed_bare_face": "each element's outermost atom lies at a depth of 0.0 Å for O, 0.6 Å for V and 2.8 Å for Zn", "hse06_gap_eV": 3.58, "r2scan_rvv10_gap_without_spin_orbit_coupling_eV": 2.41, "spin_orbit_coupling_included": true, "bare_ionisation_energy_eV": 7.69, "bare_electron_affinity_eV": 4.1}, "film": {"formula": "TaNi3", "space_group": "Pmmn", "lattice_lengths_A": [4.198, 5.043, 4.493], "face": "(100)", "cells_in_the_ending": 1, "outer_planes_before_relaxing": "TaNi₃, TaNi₃ at 2.1 Å", "on_the_relaxed_bare_face": "each element's outermost atom lies at a depth of 0.0 Å for Ni and 0.1 Å for Ta", "note": "The lattice lengths are the unstrained crystal's, and the bare levels the strained film's.", "bare_work_function_eV": 4.87}, "fit": "2 cells of TaNi₃(100) on 3 of ZnV₂O₆(001), with [01-1] along [1-30], in 48.3 Å² and 156 atoms; the film is strained by +4.0% and +2.5% in the plane and −2.3% along its normal", "values": {"electron_barrier_eV": 0.55, "hole_barrier_eV": 3.03, "work_of_separation_J_per_m2": 1.85, "shortest_distance_across_A": 1.98, "interface_dipole_eV": 0.21}, "standard_errors": {}, "definitions": {"electron_barrier_eV": "The substrate's conduction edge less the Fermi level.", "hole_barrier_eV": "The Fermi level less the substrate's valence edge.", "work_of_separation_J_per_m2": "The energy to part the interface into two relaxed slabs, with the film still strained.", "shortest_distance_across_A": "The shortest distance between an atom of the substrate and one of the film.", "interface_dipole_eV": "How far joining raises the film's levels against the substrate's, from where a common vacuum level puts them."}, "search": ["the learned potential PET-MAD, with D3's dispersion, relaxed 32 placings, and has a work of separation of 1.90 J/m² for this one", "ZnV₂O₆ ends, before relaxing and in one cell of its face, in O, V at 0.5 Å, O at 0.9 Å, O at 2.0 Å", "TaNi₃ ends, before relaxing and in one cell of its face, in TaNi₃, TaNi₃ at 2.1 Å"], "other_endings": [], "bonding": "shortest distance across 1.98 Å (Ta–O, the film's atom first); contacts within 1.17 times their covalent radii and 0.7 Å of both atoms' shortest: Ta–O 6.2 per nm² at 1.98–2.24 Å, Ni–O 12.4 per nm² at 2.06–2.21 Å, Ni–V 8.3 per nm² at 2.43–2.72 Å, Ta–V 2.1 per nm² at 2.88 Å", "structure": {"cell_A": [[-5.243, -4.605, 0.0], [5.243, -4.605, 0.0], [0.0, 0.0, 50.4]], "symbols": "O V O O Zn O O V O O V O O Zn O O V O O V O O Zn O O V O O V O O Zn O O V O O V O O Zn O O V O O V O O Zn O O V O O V O O Zn O O V O O V O O Zn O O V O O V O O Zn O O V O O V O O Zn O O V O O V O O Zn O O V O O V O O Zn O O V O Ta Ni Ni Ni Ta Ni Ni Ni Ta Ni Ni Ni Ta Ni Ni Ni Ta Ni Ni Ni Ta Ni Ni Ni Ta Ni Ni Ni Ta Ni Ni Ni Ta Ni Ni Ni Ta Ni Ni Ni Ta Ni Ni Ni Ta Ni Ni Ni", "substrate_atoms": 108, "positions_from_the_learned_potential_A": [[0.0, -1.16, 7.48], [3.5, -5.54, 8.12], [0.0, -3.98, 8.61], [-1.74, -1.86, 9.51], [-0.0, -2.94, 10.25], [-1.75, -4.14, 10.93], [0.0, -2.0, 11.96], [0.0, -0.36, 12.36], [3.5, -4.72, 12.89], [-1.75, -3.31, 13.65], [-0.0, -3.06, 14.17], [0.0, -1.41, 14.56], [0.0, -3.88, 15.62], [-0.0, -0.45, 16.27], [-1.75, -1.63, 16.92], [-1.75, -4.1, 17.98], [-1.75, -2.45, 18.37], [-0.0, -2.2, 18.89], [3.5, -5.39, 19.65], [-0.0, -0.53, 20.16], [-1.75, -3.49, 20.55], [0.0, -1.35, 21.62], [-1.75, -2.53, 22.26], [-0.0, -3.71, 22.91], [-1.75, -1.57, 23.98], [0.0, -4.53, 24.37], [-1.75, -4.27, 24.88], [0.03, -2.83, 25.6], [-1.71, -2.61, 26.18], [3.49, -5.57, 26.53], [-1.46, -3.35, 27.64], [0.06, -4.55, 28.24], [-0.37, -1.06, 29.12], [0.16, -3.54, 30.61], [-0.01, -1.88, 30.6], [-2.03, -1.89, 31.24], [-1.75, -5.77, 7.48], [-3.49, -5.54, 8.12], [3.5, -3.98, 8.61], [1.75, -1.86, 9.51], [-1.75, -7.54, 10.25], [1.75, -4.14, 10.93], [-1.75, -6.6, 11.96], [-1.75, -4.96, 12.36], [-3.5, -4.72, 12.89], [1.75, -3.31, 13.65], [-1.75, -7.66, 14.17], [-1.75, -6.01, 14.56], [3.5, -3.88, 15.62], [-1.75, -5.06, 16.27], [1.75, -1.63, 16.92], [1.75, -4.1, 17.98], [1.75, -2.45, 18.37], [-1.75, -6.8, 18.89], [-3.5, -5.39, 19.65], [-1.75, -5.13, 20.16], [1.75, -3.49, 20.55], [-1.75, -5.96, 21.62], [1.75, -2.53, 22.26], [3.5, -3.71, 22.91], [1.75, -1.57, 23.98], [3.5, -4.53, 24.37], [1.75, -4.27, 24.88], [-1.78, -7.43, 25.61], [1.74, -2.62, 26.14], [-3.5, -5.59, 26.56], [1.72, -3.4, 27.65], [3.36, -4.54, 28.25], [-1.18, -5.77, 29.19], [3.42, -3.56, 30.6], [-1.65, -6.49, 30.6], [-3.45, -6.0, 30.82], [1.75, -5.77, 7.48], [0.0, -5.54, 8.12], [-3.49, -3.98, 8.61], [0.0, -6.47, 9.51], [1.75, -7.54, 10.25], [0.0, -8.75, 10.93], [1.75, -6.6, 11.96], [1.75, -4.96, 12.36], [-0.0, -4.72, 12.89], [0.0, -7.92, 13.65], [1.75, -7.66, 14.17], [1.75, -6.01, 14.56], [-3.5, -3.88, 15.62], [1.75, -5.06, 16.27], [-0.0, -6.23, 16.92], [-0.0, -8.7, 17.98], [0.0, -7.06, 18.37], [1.75, -6.8, 18.89], [0.0, -5.39, 19.65], [1.75, -5.13, 20.16], [0.0, -8.09, 20.55], [1.75, -5.96, 21.62], [0.0, -7.13, 22.26], [-3.5, -3.71, 22.91], [-0.0, -6.17, 23.98], [-3.5, -4.53, 24.37], [0.0, -8.88, 24.88], [1.74, -7.53, 25.8], [-0.03, -7.19, 26.13], [0.01, -5.58, 26.52], [-0.27, -8.0, 27.62], [-4.13, -4.75, 28.11], [1.75, -5.62, 28.92], [-3.38, -3.73, 29.52], [1.81, -6.81, 30.11], [0.43, -6.56, 31.29], [-0.82, -4.31, 42.82], [-3.44, -4.22, 42.92], [0.52, -6.55, 42.91], [-2.16, -1.95, 42.91], [1.8, -5.7, 40.92], [-0.82, -1.23, 40.9], [0.5, -8.04, 40.89], [-2.14, -3.44, 40.89], [-0.82, -4.31, 38.84], [-3.44, -4.16, 38.85], [0.47, -6.58, 38.85], [-2.11, -1.97, 38.85], [1.8, -5.69, 36.81], [-0.82, -1.26, 36.81], [0.52, -8.03, 36.81], [-2.16, -3.42, 36.81], [-0.83, -4.31, 34.77], [-3.44, -4.11, 34.78], [0.49, -6.56, 34.77], [-2.12, -1.96, 34.77], [1.81, -5.76, 32.78], [-0.81, -1.24, 32.77], [0.49, -8.12, 32.77], [-2.1, -3.53, 32.77], [4.42, -4.31, 42.82], [1.8, -4.22, 42.92], [0.52, -1.95, 42.91], [-2.16, -6.56, 42.91], [-3.44, -5.7, 40.92], [-0.82, -5.83, 40.9], [0.5, -3.44, 40.89], [3.1, -3.44, 40.89], [4.42, -4.31, 38.84], [1.8, -4.16, 38.85], [0.47, -1.97, 38.85], [-2.11, -6.58, 38.85], [-3.44, -5.7, 36.8], [-0.83, -5.86, 36.81], [0.52, -3.43, 36.81], [3.08, -3.43, 36.81], [4.43, -4.31, 34.76], [1.8, -4.15, 34.71], [0.46, -2.02, 34.76], [-2.1, -6.62, 34.76], [-3.45, -5.71, 32.82], [-0.83, -5.85, 32.77], [0.48, -3.56, 32.64], [3.13, -3.56, 32.64]], "relaxed_positions_A": [[0.0, -1.16, 7.48], [3.5, -5.54, 8.12], [0.0, -3.98, 8.61], [-1.74, -1.86, 9.51], [-0.0, -2.94, 10.25], [-1.75, -4.14, 10.93], [0.0, -2.0, 11.96], [0.0, -0.36, 12.36], [3.5, -4.72, 12.89], [-1.75, -3.31, 13.65], [0.0, -3.06, 14.17], [0.0, -1.41, 14.56], [0.0, -3.88, 15.62], [0.0, -0.45, 16.27], [-1.75, -1.63, 16.92], [-1.75, -4.1, 17.98], [-1.75, -2.45, 18.37], [0.0, -2.2, 18.89], [3.5, -5.39, 19.65], [0.0, -0.53, 20.16], [-1.75, -3.49, 20.55], [0.0, -1.35, 21.62], [-1.75, -2.53, 22.26], [0.0, -3.71, 22.91], [-1.75, -1.57, 23.98], [0.0, -4.53, 24.37], [-1.75, -4.27, 24.88], [0.03, -2.83, 25.59], [-1.7, -2.6, 26.21], [3.49, -5.56, 26.56], [-1.42, -3.33, 27.65], [0.08, -4.55, 28.3], [-0.38, -1.08, 29.11], [0.2, -3.56, 30.59], [-0.03, -1.91, 30.6], [-2.05, -1.97, 31.18], [-1.75, -5.77, 7.48], [-3.49, -5.54, 8.12], [3.5, -3.98, 8.61], [1.75, -1.86, 9.51], [-1.75, -7.54, 10.25], [1.75, -4.14, 10.93], [-1.75, -6.6, 11.96], [-1.75, -4.96, 12.36], [-3.5, -4.72, 12.89], [1.75, -3.31, 13.65], [-1.75, -7.66, 14.17], [-1.75, -6.01, 14.56], [3.5, -3.88, 15.62], [-1.75, -5.06, 16.27], [1.75, -1.63, 16.92], [1.75, -4.1, 17.98], [1.75, -2.45, 18.37], [-1.75, -6.8, 18.89], [-3.5, -5.39, 19.65], [-1.75, -5.13, 20.16], [1.75, -3.49, 20.55], [-1.75, -5.96, 21.62], [1.75, -2.53, 22.26], [3.5, -3.71, 22.91], [1.75, -1.57, 23.98], [3.5, -4.53, 24.37], [1.75, -4.27, 24.88], [-1.77, -7.44, 25.6], [1.75, -2.62, 26.14], [-3.49, -5.58, 26.54], [1.72, -3.38, 27.66], [3.34, -4.53, 28.37], [-1.19, -5.77, 29.15], [3.37, -3.58, 30.5], [-1.65, -6.51, 30.56], [-3.46, -6.02, 30.83], [1.75, -5.77, 7.48], [0.0, -5.54, 8.12], [-3.49, -3.98, 8.61], [0.0, -6.47, 9.51], [1.75, -7.54, 10.25], [0.0, -8.75, 10.93], [1.75, -6.6, 11.96], [1.75, -4.96, 12.36], [0.0, -4.72, 12.89], [0.0, -7.92, 13.65], [1.75, -7.66, 14.17], [1.75, -6.01, 14.56], [-3.5, -3.88, 15.62], [1.75, -5.06, 16.27], [0.0, -6.23, 16.92], [0.0, -8.7, 17.98], [0.0, -7.06, 18.37], [1.75, -6.8, 18.89], [0.0, -5.39, 19.65], [1.75, -5.13, 20.16], [0.0, -8.09, 20.55], [1.75, -5.96, 21.62], [0.0, -7.13, 22.26], [-3.5, -3.71, 22.91], [0.0, -6.17, 23.98], [-3.5, -4.53, 24.37], [0.0, -8.88, 24.88], [1.74, -7.54, 25.8], [-0.02, -7.19, 26.15], [0.01, -5.57, 26.52], [-0.27, -7.99, 27.63], [-4.19, -4.8, 28.09], [1.74, -5.66, 28.91], [-3.36, -3.81, 29.45], [1.8, -6.89, 30.07], [0.4, -6.65, 31.21], [-0.84, -4.3, 42.8], [-3.46, -4.22, 42.9], [0.5, -6.55, 42.89], [-2.18, -1.95, 42.89], [1.78, -5.7, 40.9], [-0.84, -1.23, 40.88], [0.48, -8.04, 40.87], [-2.16, -3.44, 40.88], [-0.84, -4.31, 38.82], [-3.46, -4.15, 38.83], [0.46, -6.58, 38.84], [-2.13, -1.97, 38.84], [1.79, -5.67, 36.79], [-0.83, -1.25, 36.79], [0.5, -8.02, 36.79], [-2.17, -3.41, 36.79], [-0.85, -4.31, 34.75], [-3.46, -4.08, 34.75], [0.48, -6.55, 34.74], [-2.14, -1.95, 34.74], [1.79, -5.76, 32.72], [-0.8, -1.27, 32.81], [0.47, -8.1, 32.75], [-2.11, -3.5, 32.76], [4.41, -4.3, 42.8], [1.79, -4.22, 42.9], [0.5, -1.95, 42.89], [-2.18, -6.55, 42.89], [-3.46, -5.7, 40.9], [-0.84, -5.83, 40.88], [0.48, -3.44, 40.87], [3.09, -3.44, 40.88], [4.41, -4.31, 38.82], [1.79, -4.15, 38.83], [0.46, -1.97, 38.84], [-2.13, -6.58, 38.84], [-3.46, -5.68, 36.78], [-0.84, -5.86, 36.79], [0.51, -3.43, 36.79], [3.06, -3.43, 36.79], [4.43, -4.3, 34.75], [1.79, -4.15, 34.68], [0.46, -2.02, 34.76], [-2.13, -6.62, 34.76], [-3.45, -5.69, 32.78], [-0.87, -5.87, 32.8], [0.45, -3.59, 32.64], [3.14, -3.59, 32.64]], "largest_force_eV_per_A": 0.038}, "run_times": ["structure search with the learned potential PET-MAD and D3 (156 atoms): 382 s on 16 vCPUs (AMD EPYC).", "r²SCAN+rVV10 potentials and edges of a bulk crystal in our DFT code (9 atoms): 8 s on 16 vCPUs (AMD EPYC).", "HSE06 band edges of a bulk crystal in our DFT code (9 atoms): 9 s on 16 vCPUs (AMD EPYC).", "r²SCAN+rVV10 relaxation of a slab in our DFT code, 3 runs (48 to 156 atoms): 38 to 430 s each on 16 vCPUs (AMD EPYC).", "r²SCAN+rVV10 single point of a slab in our DFT code (156 atoms): 553 s on 60 vCPUs (AMD EPYC).", "r²SCAN+rVV10 single point of a slab in our DFT code, 2 runs (48 to 108 atoms): 93 to 251 s each on 16 vCPUs (AMD EPYC)."]}